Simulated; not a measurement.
{"material": "Fm-3m HfO₂(111) on R-3m RbErS₂(0001)", "family": "junctions of semiconductors and insulators", "design": {"substrate": "RbErS2", "film": "HfO2 Fm-3m", "fit": 1}, "method": "One abrupt interface between two stoichiometric slabs in vacuum, at 0 K, with the film strained to the substrate. Indices are on the axes of each space group's standard setting. Each crystal was relaxed beforehand in r²SCAN+rVV10 in VASP. The learned potential PET-MAD ranked its faces and endings, and with D3 chose the arrangement, and but for magnetic metals and some other magnets set the film's thinning and inner displacements and each slab's far face, which DFT holds as they are. r²SCAN+rVV10 in our DFT code (PAW, 480 eV, dipole correction) relaxed up to 6 Å on each side of the interface, and the same atoms of each slab alone, for up to three pairs of endings. The values are those of the pair with the highest work of separation less the cost of its two cuts, which is the potential's less what the bare slabs gain in DFT. Band edges are those of the unstrained bulk crystals in HSE06, plus any spin–orbit shift from r²SCAN in VASP, lined up by the atoms' potentials in each slab's middle, and followed to the interface along any field there.", "check_against_measurements": {"summary": "The valence offsets were compared with published measurements on 103 pairs, whatever face was measured, and the conduction offsets on 40, many of them derived from measured gaps. They were 0.91 and 0.93 eV off (root mean square). Half of the valence offsets were within 0.38 eV, but 19 missed by over 1 eV, and the worst by 3.9 eV. Sorted afterwards, those with a face that is said to be made neutral by a partly filled plane, or with a warning of a field, did no better than predicting no change, and those with a gap of over 6 eV were about 1.2 eV off. The work and the dipole are unchecked. About a fifth of the library was added after this comparison: most of its magnets, ordered alloys and semimetals, every crystal of over 24 atoms, and those with Pr, Nd or a noble gas.", "properties": {"valence offset": {"bar": "missed, with a mean error in a change of 0.92 eV, against a bar of 0.35 and 1.76 for predicting no change", "least_change_taken_as_resolved": "0.95 eV"}, "conduction offset": {"bar": "missed, with a mean error in a change of 0.70 eV, against a bar of 0.35 and 1.42 for predicting no change", "least_change_taken_as_resolved": "0.95 eV"}}}, "known_limit": "Where our DFT code holds a lanthanide's 4f shell in the core, it uses pslibrary's PAW files with an added f projector. That projector was set by agreement with VASP, so a repeat in VASP isn't wholly independent. Our DFT code often warns that a k-mesh, which is shifted off Γ, lacks the crystal's symmetry. For 107 bulk crystals with that warning, the HSE06 gaps were within 0.1 eV of VASP's. Its effect on the slabs is untested.", "warnings": ["The 4f electrons of Er are held in the core, as for a trivalent atom, by pslibrary's PAW files with an added f projector that was set by agreement with VASP.", "Nothing tests how far the two crystals would react in time, or whether this interface could be grown. Other faces, endings or oxygen contents can give very different values."], "caution": "Some of these results are doubtful; see the notes after them.", "substrate": {"formula": "RbErS2", "space_group": "R-3m", "lattice_lengths_A": [3.999, 3.999, 22.825], "face": "(0001)", "cells_in_the_ending": 2, "outer_planes_before_relaxing": "Rb, S₂ at 2.3 Å", "on_the_relaxed_bare_face": "each element's outermost atom lies at a depth of 0.0 Å for Rb, 2.0 Å for S and 3.5 Å for Er", "hse06_gap_eV": 3.16, "r2scan_rvv10_gap_without_spin_orbit_coupling_eV": 2.63, "spin_orbit_coupling_included": true, "bare_ionisation_energy_eV": 2.02, "bare_electron_affinity_eV": -1.14}, "film": {"formula": "HfO2", "space_group": "Fm-3m", "lattice_lengths_A": [5.038, 5.038, 5.038], "face": "(111)", "cells_in_the_ending": 1, "outer_planes_before_relaxing": "O, Hf at 0.7 Å, O at 1.5 Å, O at 2.9 Å", "on_the_relaxed_bare_face": "each element's outermost atom lies at a depth of 0.0 Å for O and 0.8 Å for Hf", "note": "The lattice lengths are the unstrained crystal's, and the bare levels the strained film's.", "hse06_gap_eV": 5.43, "r2scan_rvv10_gap_without_spin_orbit_coupling_eV": 4.29, "spin_orbit_coupling_included": true, "bare_ionisation_energy_eV": 8.03, "bare_electron_affinity_eV": 2.59}, "fit": "8 cells of HfO₂(111) on 6 of RbErS₂(0001), with [10-1] along [1-100], in 83.1 Å² and 240 atoms; the film is strained by −2.8% and −2.8% in the plane and +3.6% along its normal", "values": {"valence_offset_eV": -4.82, "conduction_offset_eV": -2.55, "work_of_separation_J_per_m2": 0.2, "shortest_distance_across_A": 2.96, "interface_dipole_eV": 1.19, "alignment": "staggered (type II), with the lower conduction edge in HfO₂ and the higher valence edge in RbErS₂"}, "standard_errors": {"valence_offset_eV": 0.2, "conduction_offset_eV": 0.2, "interface_dipole_eV": 0.2}, "definitions": {"valence_offset_eV": "The film's valence edge less the substrate's.", "conduction_offset_eV": "The film's conduction edge less the substrate's.", "work_of_separation_J_per_m2": "The energy to part the interface into two relaxed slabs, with the film still strained.", "shortest_distance_across_A": "The shortest distance between an atom of the substrate and one of the film.", "interface_dipole_eV": "How far joining raises the film's levels against the substrate's, from where a common vacuum level puts them.", "standard_errors": "Rough allowances for tied endings, a field in a slab, charge in r²SCAN's bands or a semimetal's gap on the k-mesh. They aren't statistical, and leave out the method's own error."}, "search": ["the learned potential PET-MAD, with D3's dispersion, relaxed 32 placings, and has a work of separation of 0.61 J/m² for this one", "RbErS₂(0001) is made neutral by a partly filled outer plane, and ends, before relaxing and in 2 cells of its face, in Rb, S₂ at 2.3 Å", "HfO₂ ends, before relaxing and in one cell of its face, in O, Hf at 0.7 Å, O at 1.5 Å, O at 2.9 Å", "the potential has no spin, and was given Y in place of Er"], "other_endings": [], "bonding": "shortest distance across 2.96 Å (O–Rb, the film's atom first); contacts within 1.17 times their covalent radii and 0.7 Å of both atoms' shortest: O–Rb 1.2 per nm² at 2.96 Å, Hf–Rb 1.2 per nm² at 3.79 Å", "structure": {"cell_A": [[-5.999, -3.463, 0.0], [5.999, -10.39, 0.0], [0.0, 0.0, 60.48]], "symbols": "Rb S S Er Er S S Rb Rb S S Er Er S S Rb Rb S S Er Er S S Rb Rb S S Er Er S S Rb Rb S S Er Er S S Rb Rb S S Er Er S S Rb Rb S S Er Er S S Rb Rb S S Er Er S S Rb Rb S S Er Er S S Rb O Hf O O Hf O O Hf O O Hf O O Hf O O Hf O O Hf O O Hf O O Hf O O Hf O O Hf O O Hf O O Hf O O Hf O O Hf O O Hf O O Hf O O Hf O O Hf O O Hf O O Hf O O Hf O O Hf O O Hf O O Hf O O Hf O O Hf O O Hf O O Hf O O Hf O O Hf O O Hf O O Hf O O Hf O O Hf O O Hf O O Hf O O Hf O O Hf O O Hf O O Hf O O Hf O O Hf O O Hf O O Hf O O Hf O O Hf O O Hf O O Hf O O Hf O O Hf O O Hf O O Hf O O Hf O O Hf O O Hf O", "substrate_atoms": 72, "positions_from_the_learned_potential_A": [[-0.02, -6.94, 7.77], [-2.0, -8.08, 9.86], [-0.01, -4.62, 9.84], [2.01, -5.77, 11.31], [-2.02, -5.78, 11.35], [0.01, -6.92, 12.83], [1.98, -3.47, 12.83], [-0.0, -4.62, 15.15], [-2.0, -8.08, 15.15], [-2.0, -5.77, 17.5], [2.0, -5.77, 17.5], [2.0, -3.46, 18.96], [-0.0, -6.93, 18.96], [0.0, -4.62, 20.42], [-2.0, -8.08, 20.42], [2.0, -5.77, 22.76], [-2.0, -5.77, 22.76], [-0.01, -6.93, 24.99], [-3.99, -6.91, 24.99], [-2.02, -8.09, 26.57], [0.01, -4.61, 26.52], [1.98, -5.77, 27.98], [-2.0, -5.76, 27.98], [-0.03, -6.88, 30.19], [-2.02, -3.48, 7.77], [-4.0, -4.62, 9.86], [3.99, -11.55, 9.84], [0.01, -2.3, 11.31], [1.98, -12.71, 11.35], [-1.99, -3.46, 12.83], [5.98, -10.4, 12.83], [-2.0, -1.15, 15.15], [-4.0, -4.62, 15.15], [-4.0, -2.31, 17.5], [-0.0, -2.31, 17.5], [-0.0, -0.0, 18.96], [-2.0, -3.46, 18.96], [-2.0, -1.15, 20.42], [-4.0, -4.62, 20.42], [-0.0, -2.31, 22.76], [-4.0, -2.31, 22.76], [-2.02, -3.46, 24.99], [0.0, -13.83, 25.0], [-4.02, -4.62, 26.56], [4.0, -11.53, 26.53], [-0.0, -2.3, 27.97], [2.0, -12.68, 28.0], [-2.0, -3.46, 30.1], [1.98, -10.4, 7.77], [-0.0, -11.54, 9.86], [1.99, -8.08, 9.84], [4.01, -9.23, 11.31], [-0.02, -9.25, 11.35], [2.01, -10.38, 12.83], [3.98, -6.93, 12.83], [2.0, -8.08, 15.15], [-0.0, -11.54, 15.15], [-0.0, -9.24, 17.5], [4.0, -9.24, 17.5], [4.0, -6.93, 18.96], [2.0, -10.39, 18.96], [2.0, -8.08, 20.42], [0.0, -11.54, 20.42], [4.0, -9.24, 22.76], [-0.0, -9.24, 22.76], [1.98, -10.39, 25.0], [-1.99, -10.38, 25.0], [-0.03, -11.55, 26.59], [2.01, -8.07, 26.55], [3.99, -9.23, 28.0], [0.0, -9.22, 28.02], [2.0, -10.37, 30.25], [1.95, -6.78, 52.71], [2.95, -8.52, 51.86], [0.95, -8.51, 51.08], [2.95, -8.51, 49.67], [0.94, -8.51, 48.88], [1.95, -6.78, 48.11], [0.95, -8.51, 46.64], [1.95, -6.78, 45.86], [2.95, -8.51, 45.08], [1.95, -6.78, 43.62], [2.95, -8.51, 42.85], [0.95, -8.51, 42.07], [2.95, -8.51, 40.61], [0.95, -8.51, 39.84], [1.95, -6.78, 39.06], [0.95, -8.52, 37.57], [1.95, -6.78, 36.84], [2.96, -8.5, 36.01], [1.93, -6.79, 34.58], [2.95, -8.51, 33.86], [0.96, -8.54, 32.91], [-4.05, -6.78, 52.71], [-3.05, -8.52, 51.86], [0.95, -5.05, 51.08], [-3.05, -8.51, 49.67], [0.94, -5.05, 48.88], [-4.05, -6.78, 48.11], [0.95, -5.05, 46.64], [-4.05, -6.78, 45.86], [-3.05, -8.51, 45.08], [-4.05, -6.78, 43.62], [-3.05, -8.51, 42.85], [0.95, -5.05, 42.07], [-3.05, -8.51, 40.61], [0.95, -5.05, 39.84], [-4.05, -6.78, 39.06], [0.95, -5.05, 37.57], [-4.05, -6.79, 36.84], [-3.05, -8.53, 36.01], [-4.04, -6.8, 34.58], [-3.05, -8.52, 33.85], [0.93, -5.06, 32.94], [-1.05, -8.51, 52.71], [-0.05, -10.25, 51.86], [-2.05, -10.25, 51.08], [-0.05, -10.25, 49.67], [-2.06, -10.25, 48.88], [-1.05, -8.51, 48.11], [-2.05, -10.25, 46.64], [-1.05, -8.51, 45.86], [-0.05, -10.24, 45.08], [-1.05, -8.51, 43.62], [-0.05, -10.25, 42.85], [-2.05, -10.24, 42.07], [-0.05, -10.25, 40.61], [-2.05, -10.25, 39.84], [-1.05, -8.51, 39.06], [-2.05, -10.25, 37.58], [-1.06, -8.52, 36.84], [-0.07, -10.25, 36.01], [-1.04, -8.51, 34.59], [-0.06, -10.25, 33.86], [-2.05, -10.25, 32.98], [-1.05, -5.05, 52.71], [-0.05, -6.79, 51.86], [-2.05, -6.78, 51.08], [-0.05, -6.78, 49.67], [-2.06, -6.78, 48.88], [-1.05, -5.05, 48.11], [-2.05, -6.78, 46.64], [-1.05, -5.05, 45.86], [-0.05, -6.78, 45.08], [-1.05, -5.05, 43.62], [-0.05, -6.78, 42.85], [-2.05, -6.78, 42.07], [-0.05, -6.78, 40.61], [-2.05, -6.78, 39.84], [-1.05, -5.05, 39.06], [-2.06, -6.78, 37.57], [-1.06, -5.05, 36.84], [-0.05, -6.78, 36.03], [-1.05, -5.05, 34.6], [-0.06, -6.77, 33.9], [-2.03, -6.78, 32.93], [-1.05, -1.59, 52.71], [-0.05, -3.32, 51.86], [-2.05, -3.32, 51.08], [-0.05, -3.32, 49.67], [-2.06, -3.32, 48.88], [-1.05, -1.59, 48.11], [-2.05, -3.32, 46.64], [-1.05, -1.59, 45.86], [-0.05, -3.32, 45.08], [-1.05, -1.59, 43.62], [-0.05, -3.32, 42.85], [-2.05, -3.32, 42.07], [-0.05, -3.32, 40.61], [-2.05, -3.32, 39.84], [-1.05, -1.59, 39.06], [-2.05, -3.32, 37.57], [-1.05, -1.59, 36.84], [-0.05, -3.31, 36.01], [-1.05, -1.58, 34.57], [-0.04, -3.32, 33.86], [-2.05, -3.33, 32.95], [-1.05, -11.98, 52.71], [-0.05, -13.71, 51.86], [3.95, -10.25, 51.08], [-0.05, -13.71, 49.67], [3.94, -10.25, 48.88], [-1.05, -11.98, 48.11], [3.95, -10.25, 46.64], [-1.05, -11.98, 45.86], [-0.05, -13.71, 45.08], [-1.05, -11.98, 43.62], [-0.05, -13.71, 42.85], [3.95, -10.24, 42.07], [-0.05, -13.71, 40.61], [3.95, -10.25, 39.84], [-1.05, -11.98, 39.06], [3.94, -10.25, 37.57], [-1.05, -11.98, 36.84], [-0.05, -13.71, 36.02], [-1.04, -12.0, 34.57], [-0.05, -13.72, 33.85], [3.91, -10.25, 32.92], [-4.05, -3.32, 52.71], [-3.05, -5.05, 51.86], [-5.05, -5.05, 51.08], [-3.05, -5.05, 49.67], [-5.05, -5.05, 48.88], [-4.05, -3.32, 48.11], [-5.05, -5.05, 46.64], [-4.05, -3.32, 45.86], [-3.05, -5.05, 45.08], [-4.05, -3.32, 43.62], [-3.05, -5.05, 42.85], [-5.05, -5.05, 42.07], [-3.05, -5.05, 40.61], [-5.05, -5.05, 39.84], [-4.05, -3.32, 39.06], [-5.05, -5.05, 37.58], [-4.06, -3.32, 36.84], [-3.06, -5.04, 36.01], [-4.06, -3.31, 34.57], [-3.06, -5.06, 33.86], [-5.04, -5.06, 32.95], [1.95, -10.25, 52.71], [2.95, -11.98, 51.86], [0.95, -11.98, 51.08], [2.95, -11.98, 49.67], [0.94, -11.98, 48.88], [1.95, -10.25, 48.11], [0.95, -11.98, 46.64], [1.95, -10.25, 45.86], [2.95, -11.98, 45.08], [1.95, -10.25, 43.62], [2.95, -11.98, 42.85], [0.95, -11.98, 42.07], [2.95, -11.98, 40.61], [0.95, -11.98, 39.84], [1.95, -10.24, 39.06], [0.95, -11.97, 37.57], [1.94, -10.24, 36.84], [2.95, -11.99, 36.02], [1.94, -10.24, 34.61], [2.94, -11.97, 33.88], [0.97, -11.95, 32.92]], "relaxed_positions_A": [[-0.02, -6.94, 7.77], [-2.0, -8.08, 9.86], [-0.01, -4.62, 9.84], [2.01, -5.77, 11.31], [-2.02, -5.78, 11.35], [0.01, -6.92, 12.83], [1.98, -3.47, 12.83], [0.0, -4.62, 15.15], [-2.0, -8.08, 15.15], [-2.0, -5.77, 17.5], [2.0, -5.77, 17.5], [2.0, -3.46, 18.96], [0.0, -6.93, 18.96], [0.0, -4.62, 20.42], [-2.0, -8.08, 20.42], [2.0, -5.77, 22.76], [-2.0, -5.77, 22.76], [-0.01, -6.93, 25.09], [-3.99, -6.92, 25.09], [-2.02, -8.09, 26.58], [0.02, -4.61, 26.54], [1.99, -5.77, 28.01], [-2.0, -5.77, 28.0], [0.0, -6.91, 30.09], [-2.02, -3.48, 7.77], [-4.0, -4.62, 9.86], [3.99, -11.55, 9.84], [0.01, -2.3, 11.31], [1.98, -12.71, 11.35], [-1.99, -3.46, 12.83], [5.98, -10.4, 12.83], [-2.0, -1.15, 15.15], [-4.0, -4.62, 15.15], [-4.0, -2.31, 17.5], [0.0, -2.31, 17.5], [0.0, 0.0, 18.96], [-2.0, -3.46, 18.96], [-2.0, -1.15, 20.42], [-4.0, -4.62, 20.42], [0.0, -2.31, 22.76], [-4.0, -2.31, 22.76], [-2.01, -3.46, 25.09], [0.0, -13.84, 25.1], [-4.02, -4.62, 26.57], [4.01, -11.53, 26.55], [0.0, -2.3, 28.0], [1.99, -12.69, 28.01], [-1.99, -3.46, 30.02], [1.98, -10.4, 7.77], [-0.0, -11.54, 9.86], [1.99, -8.08, 9.84], [4.01, -9.23, 11.31], [-0.02, -9.25, 11.35], [2.01, -10.38, 12.83], [3.98, -6.93, 12.83], [2.0, -8.08, 15.15], [0.0, -11.54, 15.15], [0.0, -9.24, 17.5], [4.0, -9.24, 17.5], [4.0, -6.93, 18.96], [2.0, -10.39, 18.96], [2.0, -8.08, 20.42], [0.0, -11.54, 20.42], [4.0, -9.24, 22.76], [0.0, -9.24, 22.76], [1.98, -10.39, 25.1], [-2.0, -10.38, 25.1], [-0.02, -11.55, 26.59], [2.01, -8.07, 26.56], [3.99, -9.23, 28.02], [-0.0, -9.23, 28.03], [2.0, -10.38, 30.11], [1.95, -6.79, 52.71], [2.95, -8.52, 51.86], [0.95, -8.52, 51.09], [2.95, -8.52, 49.67], [0.94, -8.52, 48.89], [1.95, -6.79, 48.11], [0.95, -8.52, 46.64], [1.95, -6.79, 45.87], [2.95, -8.52, 45.09], [1.95, -6.79, 43.63], [2.95, -8.52, 42.85], [0.95, -8.52, 42.08], [2.95, -8.52, 40.62], [0.95, -8.52, 39.84], [1.95, -6.78, 39.06], [0.95, -8.52, 37.59], [1.95, -6.78, 36.82], [2.96, -8.51, 36.02], [1.94, -6.79, 34.6], [2.95, -8.51, 33.83], [0.95, -8.53, 32.95], [-4.05, -6.79, 52.71], [-3.05, -8.52, 51.86], [0.95, -5.06, 51.09], [-3.05, -8.52, 49.67], [0.94, -5.06, 48.89], [-4.05, -6.79, 48.11], [0.95, -5.05, 46.64], [-4.05, -6.79, 45.87], [-3.05, -8.52, 45.09], [-4.05, -6.79, 43.63], [-3.05, -8.52, 42.85], [0.95, -5.05, 42.08], [-3.05, -8.52, 40.62], [0.95, -5.05, 39.84], [-4.05, -6.78, 39.06], [0.95, -5.05, 37.59], [-4.05, -6.79, 36.82], [-3.05, -8.53, 36.02], [-4.04, -6.8, 34.6], [-3.05, -8.52, 33.81], [0.93, -5.06, 32.97], [-1.05, -8.52, 52.71], [-0.05, -10.25, 51.86], [-2.05, -10.25, 51.09], [-0.05, -10.25, 49.67], [-2.05, -10.25, 48.89], [-1.05, -8.52, 48.11], [-2.05, -10.25, 46.64], [-1.05, -8.52, 45.87], [-0.05, -10.25, 45.09], [-1.05, -8.52, 43.63], [-0.05, -10.25, 42.85], [-2.05, -10.25, 42.08], [-0.05, -10.25, 40.62], [-2.05, -10.25, 39.84], [-1.05, -8.52, 39.06], [-2.05, -10.25, 37.6], [-1.06, -8.52, 36.82], [-0.07, -10.25, 36.02], [-1.05, -8.51, 34.6], [-0.06, -10.25, 33.83], [-2.05, -10.25, 32.99], [-1.05, -5.05, 52.71], [-0.05, -6.79, 51.86], [-2.05, -6.79, 51.09], [-0.05, -6.79, 49.67], [-2.05, -6.79, 48.89], [-1.05, -5.05, 48.11], [-2.05, -6.79, 46.64], [-1.05, -5.05, 45.87], [-0.05, -6.78, 45.09], [-1.05, -5.05, 43.63], [-0.05, -6.79, 42.85], [-2.05, -6.78, 42.08], [-0.05, -6.79, 40.62], [-2.05, -6.79, 39.84], [-1.05, -5.05, 39.06], [-2.06, -6.78, 37.59], [-1.05, -5.05, 36.82], [-0.05, -6.79, 36.04], [-1.05, -5.06, 34.61], [-0.06, -6.78, 33.87], [-2.04, -6.78, 32.97], [-1.05, -1.59, 52.71], [-0.05, -3.33, 51.86], [-2.05, -3.32, 51.09], [-0.05, -3.32, 49.67], [-2.05, -3.32, 48.89], [-1.05, -1.59, 48.11], [-2.05, -3.32, 46.64], [-1.05, -1.59, 45.87], [-0.05, -3.32, 45.09], [-1.05, -1.59, 43.63], [-0.05, -3.32, 42.85], [-2.05, -3.32, 42.08], [-0.05, -3.32, 40.62], [-2.05, -3.32, 39.84], [-1.05, -1.59, 39.06], [-2.05, -3.32, 37.59], [-1.05, -1.59, 36.82], [-0.05, -3.31, 36.02], [-1.05, -1.58, 34.59], [-0.04, -3.32, 33.84], [-2.05, -3.33, 32.98], [-1.05, -11.98, 52.71], [-0.05, -13.72, 51.86], [3.95, -10.25, 51.09], [-0.05, -13.71, 49.67], [3.94, -10.25, 48.89], [-1.05, -11.98, 48.11], [3.95, -10.25, 46.64], [-1.05, -11.98, 45.87], [-0.05, -13.71, 45.09], [-1.05, -11.98, 43.63], [-0.05, -13.71, 42.85], [3.95, -10.25, 42.08], [-0.05, -13.71, 40.62], [3.95, -10.25, 39.84], [-1.05, -11.98, 39.06], [3.94, -10.25, 37.59], [-1.05, -11.98, 36.81], [-0.05, -13.71, 36.02], [-1.04, -12.0, 34.59], [-0.05, -13.72, 33.81], [3.92, -10.26, 32.96], [-4.05, -3.32, 52.71], [-3.05, -5.06, 51.86], [-5.05, -5.06, 51.09], [-3.05, -5.05, 49.67], [-5.05, -5.06, 48.89], [-4.05, -3.32, 48.11], [-5.05, -5.05, 46.64], [-4.05, -3.32, 45.87], [-3.05, -5.05, 45.09], [-4.05, -3.32, 43.63], [-3.05, -5.05, 42.85], [-5.05, -5.05, 42.08], [-3.05, -5.05, 40.62], [-5.05, -5.05, 39.84], [-4.05, -3.32, 39.06], [-5.05, -5.06, 37.59], [-4.06, -3.32, 36.82], [-3.06, -5.05, 36.02], [-4.06, -3.32, 34.59], [-3.06, -5.06, 33.84], [-5.05, -5.06, 32.99], [1.95, -10.25, 52.71], [2.95, -11.98, 51.86], [0.95, -11.98, 51.09], [2.95, -11.98, 49.67], [0.94, -11.98, 48.89], [1.95, -10.25, 48.11], [0.95, -11.98, 46.64], [1.95, -10.25, 45.87], [2.95, -11.98, 45.09], [1.95, -10.25, 43.63], [2.95, -11.98, 42.85], [0.95, -11.98, 42.08], [2.95, -11.98, 40.62], [0.95, -11.98, 39.84], [1.95, -10.25, 39.06], [0.95, -11.98, 37.59], [1.95, -10.25, 36.82], [2.95, -11.99, 36.03], [1.94, -10.24, 34.62], [2.94, -11.97, 33.86], [0.97, -11.96, 32.96]], "largest_force_eV_per_A": 0.063}, "notes_on_the_results": {"warnings": ["Alone, the slab of RbErS₂ has states deep in its gap, as a face that isn't fully reconstructed does. Its bare levels, the dipole and the work may therefore be far from a real surface's, and so may the line-up where the crystals hardly bond.", "In r²SCAN's narrower gaps the two crystals' bands overlap, so charge that passes between them may make the offsets too small."]}, "run_times": ["structure search with the learned potential PET-MAD and D3 (240 atoms): 959 s on 16 vCPUs (AMD EPYC).", "r²SCAN+rVV10 potentials and edges of a bulk crystal in our DFT code, 2 runs (3 to 4 atoms): 7 to 11 s each on 16 vCPUs (Intel Xeon).", "HSE06 band edges of a bulk crystal in our DFT code (4 atoms): 19 s on 16 vCPUs (AMD EPYC).", "HSE06 band edges of a bulk crystal in our DFT code (3 atoms): 8 s on 16 vCPUs (Intel Xeon).", "r²SCAN+rVV10 relaxation of a slab in our DFT code, 3 runs (72 to 240 atoms): 65 to 1,343 s each on 16 vCPUs (AMD EPYC, Intel Xeon).", "r²SCAN+rVV10 single point of a slab in our DFT code, 3 runs (72 to 240 atoms): 40 to 751 s each on 16 vCPUs (AMD EPYC, Intel Xeon)."]}